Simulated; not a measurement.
{"formula": "AuSiAs", "space_group": "R3m", "property": "effective masses", "method": {"name": "r²SCAN without spin–orbit coupling or phonons, as the bare bands' conductivity masses, averaged over each edge's carriers at 300 K", "program": "The DFT code and BoltzTraP2 26.3.1", "known_error": "In our tests against HSE06 with spin–orbit coupling, r²SCAN's mean masses were 8% off for the electrons of 12 semiconductors and 13% off for the holes of nine, which were mostly too light."}, "notes": ["A carrier's mass is the harmonic mean over directions.", "The distance to the next band is the least at one k-point, among the states within 0.1 eV of the edge.", "Spin–orbit coupling on its heavy atoms can change the masses markedly.", "Spin–orbit coupling splits a degenerate valence top, and can make the holes' density-of-states mass lighter.", "Coordinates of k are in the reciprocal axes of the conventional cell.", "The remaining notes are on the crystal's structure and ground state.", "With spin–orbit coupling a gap in r²SCAN is usually too narrow, so it needn't be nearer the real one than the gap without."], "caution": "The crystal's structure or ground state is in some doubt; see the notes after the results.", "values": {"electron_mass_mₑ": 0.19, "electron_masses_by_direction_mₑ": {"in the ab plane": 0.2, "along c": 0.17}, "electron_density_of_states_mass_mₑ": 0.63, "effective_density_of_conduction_states_at_300_K_per_cm3": 1.2e+19, "conduction_bottom_at": "near k = (0, 0.43, 0.35)", "distance_to_the_next_conduction_band_eV": 1.64, "hole_mass_mₑ": 0.25, "hole_masses_by_direction_mₑ": {"in the ab plane": 1.2, "along c": 0.095}, "hole_density_of_states_mass_mₑ": 2.4, "effective_density_of_valence_states_at_300_K_per_cm3": 9.4e+19, "valence_top_at": "Γ", "distance_to_the_next_valence_band_eV": 0.0}, "structure": {"cell": {"a": 3.65, "c": 17.674}, "sites": [["Au", "3a", 0, 0, 0], ["Si", "3a", 0, 0, 0.1309], ["As", "3a", 0, 0, 0.8592]], "relaxed_in": "r²SCAN", "starting_structure": "a guess, made by putting other elements into another crystal's structure, and relaxing or resizing it with learned potentials"}, "ground_state": {"method": "r²SCAN", "program": "dft", "energy_above_hull_meV_per_atom": 74, "magnetic_order": "none"}, "notes_on_the_results": {"notes": ["Two bands meet at the valence top, to within 5 meV.", "The remaining notes are on the crystal's structure and ground state.", "The crystal lies 74 meV per atom above another structure of this formula, one from our own calculations in space group Cc.", "At its size, the gap in r²SCAN is typically 20 to 40% too narrow, by our tests, and can be under half the real one."]}, "run_times": {"this_property": ["r²SCAN single point with band energies, 6 runs (3 atoms, 196 k-points): from 5 s (bands at 1 k-point) to 17 s (bands at 289 k-points) on 4 vCPUs (Intel Xeon), summing to 74 s.", "BoltzTraP2, band interpolation and Boltzmann transport (3 atoms, 4 bands, 594 irreducible k-points): 8 s on 4 vCPUs (AMD EPYC).", "Together these used 5.5 vCPU-minutes."]}}